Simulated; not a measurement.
{"formula": "Y11Rh4Ga9", "space_group": "Cmmm", "property": "orbital make-up of the electronic states", "method": {"name": "r²SCAN, with Löwdin's projections of the states", "program": "our DFT code", "known_error": "In our tests on 61 crystals, our DFT code and VASP agreed within 0.05 eV on a centre and 1 point on a share nine times in ten, but another choice of orbitals often changes a share by 10 to 60% of itself, and typically moves a centre by 0.1 eV, or by 0.3 for an early metal's d and 0.7 for a metal's p."}, "notes": ["Our DFT code projects the states on free atoms' orbitals, made orthogonal by Löwdin's method, and our own script averages over energy, so counts and shares are approximate.", "A shell's centre is the mean energy of the middle 80% of its filled states, over all its element's atoms, and its marks are the means around their 10% and 90% points. Its count includes its share of the bonds, so a formally empty shell has one too.", "Energies are from the Fermi level, and states are counted down to −12 eV, or −17 for Y 4d, Ga 4s and Ga 4p. A shell may have gaps between its marks, so its centre is a mean and needn't be a level. Weight in a distant band can pull a mark far out, and the centre too.", "Densities of states are of both spins, and are converged to about 5%, except beside narrow peaks and in dips. Those at the Fermi level are averaged over about 0.1 eV, so beside a steep edge they take in its tail.", "The rest of the states lies in shells that aren't named, such as most elements' outer s, or in no orbital, as between the atoms. Most metals' empty p shells aren't projected on, so their neighbours' counts and shares take in part of that weight.", "The d shell of Y is wide enough to take in part of the neighbours' states, so its weight in the filled states and at the Fermi level can be too high."], "structure": {"cell": {"a": 13.87, "b": 20.753, "c": 3.623}, "sites": [["Y", "2a", 0, 0, 0], ["Y", "4g", 0.3071, 0, 0], ["Y", "4i", 0, 0.1682, 0], ["Y", "4i", 0, 0.3735, 0], ["Y", "8p", 0.2403, 0.1711, 0], ["Rh", "8q", 0.1568, 0.3979, 0.5], ["Ga", "2c", 0.5, 0, 0.5], ["Ga", "8q", 0.1014, 0.268, 0.5], ["Ga", "8q", 0.1476, 0.0691, 0.5]], "relaxed_in": "r²SCAN", "starting_structure": "a guess, made by putting other elements into a known structure and scaling its cell"}, "values": {"filled_shells": {"Y 4d": {"electrons_per_atom": 2.0, "centre_eV": -2.19, "lower_mark_eV": -5.6, "upper_mark_eV": -0.4}, "Rh 4d": {"electrons_per_atom": 8.4, "centre_eV": -2.57, "lower_mark_eV": -3.4, "upper_mark_eV": -1.3}, "Ga 4s": {"electrons_per_atom": 1.2, "centre_eV": -6.36, "lower_mark_eV": -7.8, "upper_mark_eV": -3.3}, "Ga 4p": {"electrons_per_atom": 2.3, "centre_eV": -2.07, "lower_mark_eV": -4.8, "upper_mark_eV": -0.5}}, "states_at_the_fermi_level_per_eV_per_atom": 0.48, "mean_states_per_eV_per_atom_in_ranges_from_the_fermi_level": {"−1.5 to 0 eV": 0.63, "−0.3 to 0 eV": 0.45, "0 to 0.3 eV": 0.49, "0 to 1.5 eV": 0.54}, "shares_at_the_fermi_level_percent": {"Y 4d": 54, "Ga 4p": 27, "Rh 4d": 10, "Ga 4s": 2, "the rest": 7}, "states_at_the_fermi_level_per_eV_per_atom_of_its_element": {"Y 4d": 0.56, "Rh 4d": 0.29, "Ga 4s": 0.024, "Ga 4p": 0.34}}, "ground_state": {"method": "r²SCAN", "program": "our DFT code", "energy_above_hull_meV_per_atom": 69, "magnetic_order": "none"}, "notes_on_the_results": {"notes": ["Within 1.5 eV of the Fermi level the density of states, per eV and atom and averaged over about 0.1 eV, is highest (0.74) at −0.60 eV. Within 1.5 eV of the Fermi level it is lowest (0.42) at +0.55 eV."]}, "run_times": {"this_property": ["Our DFT code, r²SCAN single point with density of states (24 atoms, 90 k-points, 648-point k-mesh for the density of states): 2.8 min on 16 vCPUs (Intel Xeon)."]}}